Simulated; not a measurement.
{"formula": "AcSb5O12", "space_group": "R-3m", "property": "band gap", "method": {"name": "HSE06, without phonons or spin–orbit coupling, but for the values that name the coupling", "program": "dft", "known_error": "In our tests on crystals other than halides to which it gave 4 to 6 eV, HSE06 missed 14 measured band gaps by 0.4 eV on average, nearly always too narrow, and 28 edges of absorption by as much, either way."}, "notes": ["HSE06's band edges were sought on its k-mesh, at points where the ground state's bands lie at or near their edges, and where its own levels pointed to a narrower gap. So a place that symmetry doesn't fix is usually taken from those bands, and is only rough.", "The change that spin–orbit coupling makes to the gap is from HSE06 made self-consistent with it.", "Coordinates of k are in the reciprocal axes of the conventional cell."], "values": {"band_gap_eV": 4.67, "gap_type": "indirect", "valence_top_at": "zone-boundary point k = (0, 0.5, 1)", "conduction_bottom_at": "zone-boundary point k = (0, 0, 1.5)", "least_direct_gap_eV": 4.92, "least_direct_gap_at": "near k = (0.38, 0.13, 0.29)", "band_gap_with_spin_orbit_eV": 4.67, "least_direct_gap_with_spin_orbit_eV": 4.9}, "structure": {"cell": {"a": 7.331, "c": 16.994}, "sites": [["Ac", "3a", 0, 0, 0], ["Sb", "6c", 0, 0, 0.3428], ["Sb", "9d", 0.5, 0, 0.5], ["O", "18h", 0.125, 0.875, 0.1357], ["O", "18h", 0.1313, 0.8687, 0.7193]], "relaxed_in": "r²SCAN", "starting_structure": "a guess, made by putting other elements into another crystal's structure, and relaxing or resizing it with learned potentials"}, "ground_state": {"method": "r²SCAN", "program": "dft", "energy_above_hull_meV_per_atom": 0, "band_gap_eV": 3.85, "band_gap_with_spin_orbit_eV": 3.84, "magnetic_order": "none"}, "run_times": {"this_property": ["HSE06 single point with band energies (18 atoms, 3×3×3 k-mesh, bands at 5 k-points): 22 s on 32 vCPUs (AMD EPYC).", "HSE06 single point with band energies (18 atoms, 16 k-points, bands at 4 k-points): 25 s on 16 vCPUs (AMD EPYC).", "HSE06+SOC single point with band energies (18 atoms, 16 k-points, bands at 4 k-points): 4.3 min on 32 vCPUs (AMD EPYC).", "Together these used 2.6 vCPU-hours."]}}